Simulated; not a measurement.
{"property": "how strain changes a point defect's energies", "host": "zinc-blende ZnSe", "formula": "ZnSe", "defect": "Cl on a site of Se paired with N on a site of Se", "symbol": "Cl_Se–N_Se", "method": "Plane-wave PAW DFT, in a supercell of 256 sites with one k-point away from Γ, Gaussian smearing of 0.01 eV and no symmetry, at 0 K and without vibrations, dispersion or spin–orbit coupling. Each charge starts from its own lowest site, structure and spin, which a search of many sites, rebonded shapes and random moves had found in r²SCAN and HSE06, without strain and with an older build. HSE06 relaxed the atoms to 0.005 eV/Å without strain, and to 0.01 at each strain of the series. DD-r²SCAN and r²SCAN each moved the atoms again, without strain. Each method has its own lattice and elastic constants, and its cutoff's middle is 510 eV in HSE06, 570 eV in DD-r²SCAN and 570 eV in r²SCAN. DD-r²SCAN is a dielectric-dependent global hybrid on r²SCAN, whose 15.6% of exact exchange is the inverse of r²SCAN's optical permittivity. G₀W₀ gives only the slope of the host's gap, on r²SCAN's orbitals and lattice and among 6×6×6 k-points. Each relaxed cell was searched for lower electronic states. A strained one starts from the unstrained structure and magnetic order, so another form may come lower under strain. Dipoles come from the stress less the perfect supercell's, averaged over the defect's own symmetry.", "known_error": "Against measurements, and as a share of their mean size, HSE06 missed the volumes of 12 dopants in Si, Ge, GaAs and diamond by 20% on average, the pressure shifts of 16 levels in Si, Ge, GaAs and InP by 19%, and the traceless dipoles of 6 defects in Si and diamond by 26%, with every clear sign right. Most of those levels' shifts are largely the band's own. No other host was checked, and so no oxide or nitride.", "definitions": "Strain and stress are positive in tension. The conventional cell's a lies along x and its b in the plane of x and y, and tensors are listed as xx, yy, zz, yz, xz and xy. The elastic dipole is minus the formation energy's slope in the strain, with the atoms' chemical potentials fixed. The relaxation volume is that energy's slope in the pressure, where 1 Å³ is 6.24 meV/GPa. It's the crystal's change of volume at a fixed number of sites. An atom's listed neighbours are only its nearest, and may leave out bonds that are over about a tenth longer. Under biaxial strain the crystal is a film on the named plane with a free face, and under uniaxial stress a bar along the named direction with free sides, both by linear elasticity. Slopes are for the printed orientation under each equivalent plane or direction. The series takes at each sign the one that lowers the energy most, as if the defect could turn.", "notes": [], "host_crystal": {"space_group": "F-43m", "a_b_c_Å": {"HSE06": [5.701, 5.701, 5.701], "DD-r²SCAN": [5.664, 5.664, 5.664], "r²SCAN": [5.667, 5.667, 5.667]}, "volume_per_atom_Å3": {"HSE06": 23.16, "DD-r²SCAN": 22.71, "r²SCAN": 22.74}, "bulk_modulus_GPa": {"HSE06": 62, "DD-r²SCAN": 67, "r²SCAN": 65}, "elastic_constants_in_HSE06_GPa": {"C11": 87, "C12": 50, "C44": 40}, "band_gap_eV": {"HSE06": 2.34, "DD-r²SCAN": 2.82, "r²SCAN": 1.88}, "gap_under_pressure_meV_per_GPa": {"HSE06": 72.2, "DD-r²SCAN": 69.9, "r²SCAN": 65.7, "G₀W₀": 77.5}}, "states": [{"charge": 0, "net_spin_μB": 0, "structure_in_HSE06": {"point_group_within_0.04_Å": "m", "in_words": "One Cl has 3 Zn at 2.52 to 2.55 Å, and lies 0.17 Å from a site of Se, which in the perfect crystal has 4 neighbours at a mean 2.47 Å. One N has 4 Zn at 1.92 to 1.99 Å, and lies on a site of Se, which in the perfect crystal has 4 neighbours at a mean 2.47 Å. The host's other largest moves are Zn by 0.73 Å, Zn by 0.51 Å, Zn by 0.51 Å and Zn by 0.41 Å.", "nearest_atoms_Å": ["Cl -0.06 1.50 -1.50", "N 0.06 -1.50 1.50", "Zn 1.42 -0.54 0.54", "Zn -1.07 -0.33 2.62", "Zn -1.07 -2.62 0.33", "Zn 1.16 -2.67 2.67", "Zn 1.50 2.91 -2.91", "Zn -1.49 -0.09 -2.90", "Zn -1.49 2.90 0.09"]}, "Bader_charges_and_volumes_in_HSE06": "Cl -0.68 e and 30.1 Å³; N -1.49 e and 16.6 Å³; the perfect host's Se -0.86 e and 31.6 Å³; the perfect host's Zn +0.86 e and 14.7 Å³", "elastic_dipole_eV": {"HSE06": [-10.3, -9.0, -9.0, -1.7, 0.7, -0.7], "DD-r²SCAN": [-11.0, -9.8, -9.8, -1.7, 0.6, -0.6], "r²SCAN": [-10.7, -9.5, -9.5, -1.6, 0.6, -0.6]}, "relaxation_volume_Å3": {"HSE06": -24.4, "DD-r²SCAN": -24.4, "r²SCAN": -24.3}, "slopes_of_the_formation_energy": {"meV_per_%_of_biaxial_strain": {"(0 0 1), (0 1 0)": {"HSE06": 89, "DD-r²SCAN": 93, "r²SCAN": 91}, "(1 0 0)": {"HSE06": 62, "DD-r²SCAN": 66, "r²SCAN": 65}}, "meV_per_%_of_strain_under_uniaxial_stress": {"[1 1 0], [1 0 -1]": {"HSE06": 52, "DD-r²SCAN": 53, "r²SCAN": 52}, "[1 -1 0], [1 0 1]": {"HSE06": 38, "DD-r²SCAN": 41, "r²SCAN": 40}, "[0 1 1]": {"HSE06": 49, "DD-r²SCAN": 50, "r²SCAN": 49}, "[0 1 -1]": {"HSE06": 14, "DD-r²SCAN": 17, "r²SCAN": 16}}}}], "agreement_of_the_methods": "Each of the defect's volumes and slopes has 3 methods. Of the 7 that aren't close to zero, they agree on every sign, and their range is a median 4% of the largest size.", "series_in_HSE06": {"hydrostatic_pressure": {"volume_change_%": [-1.5, 0.0, 1.5], "pressure_GPa": [0.97, 0.0, -0.9], "band_gap_eV": [2.406, 2.338, 2.271], "charge_0": {"change_in_formation_energy_meV": [-147, 0, 137], "mean_distance_from_Cl_to_its_3_nearest_Zn_Å": [2.529, 2.543, 2.556], "mean_distance_from_N_to_its_4_nearest_Zn_Å": [1.958, 1.964, 1.971]}}, "biaxial_strain_on_(0 0 1)_unless_another_is_named": {"strain_%": [-2.0, -1.0, 0.0, 1.0, 2.0], "stress_GPa": [-1.69, -0.82, 0.0, 0.77, 1.49], "volume_change_per_unit_strain": 0.85, "band_gap_eV": [2.35, 2.347, 2.338, 2.248, 2.16], "charge_0": {"plane": ["(0 0 1)", "(0 0 1)", null, "(1 0 0)", "(1 0 0)"], "change_in_formation_energy_meV": [-192, -93, 0, 59, 111], "mean_distance_from_Cl_to_its_3_nearest_Zn_Å": [2.525, 2.534, 2.543, 2.546, 2.553], "mean_distance_from_N_to_its_4_nearest_Zn_Å": [1.956, 1.96, 1.964, 1.967, 1.97]}}, "uniaxial_stress_along_[1 1 0]_unless_another_is_named": {"strain_%": [-1.0, 0.0, 1.0], "stress_GPa": [-0.81, 0.0, 0.78], "volume_change_per_unit_strain": 0.43, "band_gap_eV": [2.311, 2.338, 2.292], "charge_0": {"direction": ["[1 1 0]", null, "[0 1 -1]"], "change_in_formation_energy_meV": [-53, 0, 11], "mean_distance_from_Cl_to_its_3_nearest_Zn_Å": [2.534, 2.543, 2.537], "mean_distance_from_N_to_its_4_nearest_Zn_Å": [1.962, 1.964, 1.965]}}}, "run_times": ["HSE06 relaxation and search for lower states of the perfect supercell, in the DFT code (256 atoms): 128 s on one H200.", "HSE06 relaxation and search for lower states, in the DFT code (256 atoms): 139 s on one H100.", "HSE06 relaxations and searches for lower states under strain of the perfect supercell, in the DFT code, 4 runs (256 atoms): 233 to 450 s each on one H200.", "HSE06 relaxations and searches for lower states under strain of the perfect supercell, in the DFT code (256 atoms): 254 s on one H100.", "HSE06 relaxations and searches for lower states under strain, in the DFT code (256 atoms): 1,080 s on one H100.", "DD-r²SCAN relaxation and search for lower states of the perfect supercell, in the DFT code (256 atoms): 177 s on one H200.", "DD-r²SCAN relaxation and search for lower states, in the DFT code (256 atoms): 199 s on one H100.", "r²SCAN relaxation and search for lower states of the perfect supercell, in the DFT code (256 atoms): 510 s on 32 vCPUs (Intel Xeon).", "r²SCAN relaxation and search for lower states, in the DFT code (256 atoms): 749 s on 32 vCPUs (Intel Xeon 6975P-C)."]}